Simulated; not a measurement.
{"formula": "Mn2As3", "space_group": "C2/m", "property": "plasma frequency and Fermi velocity", "method": {"name": "r²SCAN", "program": "The DFT code and BoltzTraP2 26.3.1", "known_error": "In our tests on 28 metals, its plasma frequencies missed the measured ones by 13% in the median and were mostly too high, most of all in the magnets Fe and FeSn, at 1.7 and 2.6 times the measured."}, "notes": ["BoltzTraP2 interpolated the bands from 850 irreducible k-points. The sums over the Fermi surface are at 300 K, without spin–orbit coupling. The plasma frequency is Drude's, unscreened. All electrons are taken to have one mean free path λ, which isn't calculated. Correlations that make electrons heavier are left out.", "These are the figures of the magnetic order that is given, and can change much with that order.", "The remaining notes are on the crystal's structure and ground state.", "r²SCAN can give a metal moments that are too large, or that the real one lacks, and can choose the wrong order.", "r²SCAN's large moments on Mn made several metals' volumes over 5% too large in our tests."], "values": {"plasma_frequency_eV": 3.67, "rms_fermi_velocity_1e5_m_per_s": 5.93, "resistivity_times_mean_free_path_1e-16_ohm_m2": 23.3, "lowest_plasma_frequency_eV": 2.99, "highest_plasma_frequency_eV": 4.45, "resistivity_times_mean_free_path_along_best_axis_1e-16_ohm_m2": 16.9, "resistivity_times_mean_free_path_along_worst_axis_1e-16_ohm_m2": 32.9, "spin_polarisation_of_current_percent": 60}, "structure": {"cell": {"a": 12.82, "b": 3.65, "c": 9.584, "beta": 124.74}, "sites": [["Mn", "4i", 0.1201, 0, 0.3422], ["Mn", "4i", 0.2467, 0, 0.1541], ["As", "4i", 0.1197, 0, 0.8372], ["As", "4i", 0.3571, 0, 0.4669], ["As", "4i", 0.3978, 0, 0.8617]], "relaxed_in": "r²SCAN", "starting_structure": "a guess, made by putting other elements into another crystal's structure, and relaxing or resizing it with learned potentials"}, "ground_state": {"method": "r²SCAN", "program": "dft", "energy_above_hull_meV_per_atom": 65, "magnetic_order": "ferromagnetic"}, "notes_on_the_results": {"notes": ["The plasma frequency is 4.45 eV along b, 3.43 at 3° from c and 2.99 at 3° from the normal to the bc plane, with a root mean square of 3.67.", "The resistivity times λ is 16.9 × 10⁻¹⁶ Ω m² along b, 25.5 at 4° from c and 32.9 at 4° from the normal to the bc plane, with a harmonic mean of 23.3.", "The mean plasma frequency is 3.28 eV for the majority spin and 1.65 eV for the minority spin, which add in squares. In these sums the two spins have 0.21 and 0.06 states per eV and atom, with root-mean-square velocities of 6.01 and 5.67 × 10⁵ m/s. With one relaxation time, the current's spin polarisation is 60%, in favour of the majority spin."]}, "run_times": {"this_property": ["r²SCAN single point with band energies, 6 runs (10 atoms, 648 k-points, spin-polarised): from 31 s (bands at 124 k-points) to 62 s (bands at 425 k-points) on 16 vCPUs (AMD EPYC), summing to 4.3 min.", "BoltzTraP2, band interpolation and Boltzmann transport, 3 runs (10 atoms, 14 bands): from 8 s (124 irreducible k-points) to 10 s (850 irreducible k-points) on 4 vCPUs (AMD EPYC), summing to 27 s.", "Together these used 70 vCPU-minutes."]}}